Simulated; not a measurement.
{"formula": "Ta3S5", "space_group": "P1", "property": "orbital make-up of the electronic states", "method": {"name": "r²SCAN, with Löwdin's projections of the states", "program": "our DFT code", "known_error": "In our tests on 61 crystals, our DFT code and VASP agreed within 0.05 eV on a centre and 1 point on a share nine times in ten, but another choice of orbitals often changes a share by 10 to 60% of itself, and typically moves a centre by 0.1 eV, or by 0.3 for an early metal's d and 0.7 for a metal's p."}, "notes": ["Our DFT code projects the states on free atoms' orbitals, made orthogonal by Löwdin's method, and our own script averages over energy, so counts and shares are approximate.", "A shell's centre is the mean energy of the middle 80% of its filled states, over all its element's atoms, and its marks are the means around their 10% and 90% points. Its count includes its share of the bonds, so a formally empty shell has one too.", "Energies are from the Fermi level, and states are counted down to −17 eV. A shell may have gaps between its marks, so its centre is a mean and needn't be a level. Weight in a distant band can pull a mark far out, and the centre too.", "Densities of states are of both spins, and are converged to about 5%, except beside narrow peaks and in dips. Those at the Fermi level are averaged over about 0.1 eV, so beside a steep edge they take in its tail.", "The rest of the states lies in shells that aren't named, such as most elements' outer s, or in no orbital, as between the atoms. Most metals' empty p shells aren't projected on, so their neighbours' counts and shares take in part of that weight.", "These states are calculated without spin–orbit coupling, which would split Ta 5d."], "caution": "The crystal's structure or ground state is in some doubt; see the notes after the results.", "values": {"filled_shells": {"Ta 5d": {"electrons_per_atom": 4.0, "centre_eV": null, "lower_mark_eV": null, "upper_mark_eV": -0.9}, "S 3p": {"electrons_per_atom": 4.4, "centre_eV": -4.69, "lower_mark_eV": -7.0, "upper_mark_eV": -2.5}}, "states_at_the_fermi_level_per_eV_per_atom": 0.047, "mean_states_per_eV_per_atom_in_ranges_from_the_fermi_level": {"−1.5 to 0 eV": 0.34, "−0.3 to 0 eV": 0.054, "0 to 0.3 eV": 0.17, "0 to 1.5 eV": 0.37}, "shares_at_the_fermi_level_percent": {"Ta 5d": 72, "S 3p": 22, "the rest": 6}, "states_at_the_fermi_level_per_eV_per_atom_of_its_element": {"Ta 5d": 0.089, "S 3p": 0.016}}, "structure": {"cell": {"a": 5.796, "b": 7.132, "c": 7.892, "alpha": 108.35, "beta": 97.2, "gamma": 105.59}, "sites": [["Ta", "1a", 0, 0, 0], ["Ta", "1a", 0.0738, 0.3142, 0.7801], ["Ta", "1a", 0.1975, 0.3949, 0.3997], ["Ta", "1a", 0.4051, 0.7927, 0.7963], ["Ta", "1a", 0.5999, 0.1948, 0.1924], ["Ta", "1a", 0.8027, 0.5905, 0.5953], ["S", "1a", 0.0356, 0.6508, 0.9099], ["S", "1a", 0.1033, 0.9507, 0.6906], ["S", "1a", 0.2348, 0.0425, 0.2973], ["S", "1a", 0.3031, 0.3566, 0.093], ["S", "1a", 0.4509, 0.4371, 0.7017], ["S", "1a", 0.5007, 0.7469, 0.4939], ["S", "1a", 0.6342, 0.8428, 0.0991], ["S", "1a", 0.7022, 0.1538, 0.8893], ["S", "1a", 0.8193, 0.2231, 0.4875], ["S", "1a", 0.903, 0.5516, 0.2956]], "relaxed_in": "r²SCAN", "starting_structure": "a guess, made by putting other elements into another crystal's structure, and relaxing or resizing it with learned potentials"}, "ground_state": {"method": "r²SCAN", "program": "our DFT code", "energy_above_hull_meV_per_atom": 0, "magnetic_order": "none"}, "notes_on_the_results": {"notes": ["Part of Ta 5d lies far down, among the s bands, which pull its lower mark down to −10.4 eV, and can pull its centre too, which comes out at −3.99 eV, so neither is given as a value.", "Within 1.5 eV of the Fermi level the density of states, per eV and atom and averaged over about 0.1 eV, is highest (0.64) at +0.50 eV. It stays above half of that from +0.23 to +0.62 eV. Within 1.5 eV of the Fermi level it is lowest (0.039) at −0.05 eV.", "The remaining notes are on the crystal's structure and ground state.", "The ground state's bands, in r²SCAN, touch or overlap only slightly, and that functional can close a real gap."]}, "run_times": {"this_property": ["Our DFT code, r²SCAN single point with density of states (16 atoms, 210 k-points, 1,188-point k-mesh for the density of states): 3.8 min on 16 vCPUs (Intel Xeon)."]}}